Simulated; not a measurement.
{"subject": "Diffusion of Mo along the coincidence interface of Rh(111) with Si-terminated 3C-SiC(111)", "series": ["Solutes and the host's own atoms diffusing along the coincidence interface of Rh(111) with Si-terminated 3C-SiC(111), in which the moving element changes", "Diffusion of Mo along interfaces of Rh (fcc), in which the liner or cap changes"], "method": "Plane-wave PAW r²SCAN, at a cutoff of 450 eV, with no spin–orbit coupling, zero-point energy, tunnelling or entropy. The periodic cell has 156 sites and one defect, 9.3 Å from its images. Its size is fixed, as are the atoms at its second interface, 15.2 Å away through the Rh and 10.2 Å on the other side. The perfect crystal's cell has 108 sites, and meshes that are about as dense. A learned potential proposed the defect's forms and the hops between them, some of several atoms at once, from 4.5 Å into the Rh, where heights are negative, to 1.0 Å beyond the interface. The guest wasn't tried on the sites of the SiC or inside that, where it may lie lower. An optimiser of ours then relaxed on r²SCAN's forces the forms that might be lowest, and the forms and saddles of the lowest routes, aiming at 0.03 eV/Å, on 6 k-points and with a Gaussian smearing of 0.25 eV. Those runs had no spin. It passed by those of the host's hops that the potential, corrected by the case's DFT results, put about 0.3 eV or more under their route's top. Hops in which atoms pass from site to site in a ring round the cell were left out. Each relaxed hop was traced from end to end, in steps that move no atom by more than about 1 Å, so a short one may have no points but its ends and its top. No frequencies were calculated. Each energy is a single point on 33 k-points, with a search for lower electronic states, extrapolated from a smearing of 0.15 eV. There the program solves a few k-points and interpolates to the rest, and the search's trials take a coarser mesh. The other methods are such single points on r²SCAN's deciding structures, on 33 k-points, scaled to their own volume of Rh: PBEsol (390 eV, lengths × 0.9943) and RPBE (390 eV, lengths × 1.0142). Lengths, charges and moments are r²SCAN's. A route is a chain of hops that carries Mo on without end, at least partly along the named direction, and its migration barrier is its highest point over that defect's lowest form. A guest and its vacancy or extra atom travel together, within about half the cell's width, so routes on which they part are left out. Each activation energy counts from the lowest state in its own cell, so where the interface binds the mover it can have a higher one than the crystal and still carry more. An activation energy adds the cost of forming that defect from the lowest state of Mo in the same cell, with the host's atoms taken from or given to the perfect crystal.", "known_errors": "In random cases without a gap, a second search, twice as hard and on another potential, changed the easiest direction's value by 0.03 eV on average (2% of the mean value), and by over 0.1 eV in 4 of 32, and the other direction's by 0.02 eV on average (1% of the mean value), and by over 0.1 eV in 3 of 32. In tests, mostly of metals' grain boundaries, a new search in a cell of about twice the area changed the easiest direction's value by 0.15 eV on average (8% of the mean value), and by over 0.1 eV in 7 of 12, and the other direction's by 0.13 eV on average (6% of the mean value), and by over 0.1 eV in 3 of 11. One ordered boundary or interface at 0 K isn't a real one, which is more disordered and has many routes.", "lab_check": "This sort missed its lab check, of activation energies along wires' interfaces. Differences between liners or caps were off by 0.39 eV, or 128% of their measured size. Real liners and caps are often amorphous, and ours are crystals.", "clean_interface": {"method": "r²SCAN", "surface_cells_of_wire_and_partner": [4, 3], "angle_between_their_shortest_lattice_vectors_deg": 30.0, "wire_strain_percent": 0, "partner_principal_strains_percent": [0.7, 0.7], "wire_thickness_A": 15.2, "partner_thickness_A": 10.2, "wire_atoms_in_a_full_layer": 12, "wire_atoms_added_at_the_interface": 0, "wires_outer_layers": [{"atoms": 12, "spacing_from_the_partners_first_layer_A": 2.18}], "pairs_across_the_interface": {"Rh-C": {"shortest_A": 2.6, "within_2.62_A": {"pairs_per_nm2": 4.0, "mean_A": 2.6}}, "Rh-Si": {"shortest_A": 2.37, "within_3.04_A": {"pairs_per_nm2": 24.0, "mean_A": 2.56}}}, "work_of_separation_J_m2": 4.39, "work_of_parting_one_layer_within_the_wire_J_m2": 3.78, "found_by": "learned potentials' searches over translations and the number of the wire's atoms, with the lowest forms relaxed in r²SCAN. The orientation and termination were chosen, and the interface was kept sharp."}, "in_the_perfect_crystal": [{"defect": "Mo on a site", "searched": {"PET-MAD": {"starts": 5, "forms": 1}, "r²SCAN": {"forms": 1}}, "forms": [{"form": "A", "Mo": {"neighbours_A": {"Rh": [2.67, 2.67, 2.67, 2.67, 2.67, 2.67, 2.67, 2.67, 2.67, 2.67, 2.67, 2.67]}, "next_atom_beyond_those_A": 3.8, "Voronoi_volume_A3": 13.5, "from_the_nearest_Rh_site_A": 0.0, "Bader_charge_e": 1.08}, "over_the_lowest_form_eV": {"r²SCAN": 0.0}}], "lowest_form_over_the_lowest_state_of_Mo_here_eV": {"r²SCAN": 0.0, "PBEsol": 0.0, "RPBE": 0.0}}, {"defect": "Mo in place of Rh, with one Rh vacancy", "searched": {"PET-MAD": {"starts": 20, "forms": 6, "paths": 12}, "r²SCAN": {"forms": 3, "paths": 2}}, "forms": [{"form": "A", "Mo": {"neighbours_A": {"Rh": [2.65, 2.65, 2.65, 2.65, 2.67, 2.67, 2.68, 2.69, 2.69, 2.69, 2.69, 2.72]}, "next_atom_beyond_those_A": 3.77, "Voronoi_volume_A3": 13.5, "from_the_nearest_Rh_site_A": 0.04, "Bader_charge_e": 1.09}, "emptiest_Rh_site_before_it_was_emptied": {"neighbours_A": {"Rh": [2.69, 2.69, 2.69, 2.69, 2.69, 2.69, 2.69, 2.69, 2.69, 2.69, 2.69, 2.69]}, "next_atom_beyond_those_A": 3.8, "Voronoi_volume_A3": 13.7}, "nearest_atom_to_that_site_now_A": 2.64, "Mo_to_that_A": 5.33, "over_the_lowest_form_eV": {"r²SCAN": 0.0}}, {"form": "B", "Mo": {"neighbours_A": {"Rh": [2.67, 2.67, 2.67, 2.67, 2.67, 2.67, 2.67, 2.67, 2.67, 2.67, 2.67, 2.68]}, "next_atom_beyond_those_A": 3.8, "Voronoi_volume_A3": 13.5, "from_the_nearest_Rh_site_A": 0.0, "Bader_charge_e": 1.09}, "emptiest_Rh_site_before_it_was_emptied": {"neighbours_A": {"Rh": [2.69, 2.69, 2.69, 2.69, 2.69, 2.69, 2.69, 2.69, 2.69, 2.69, 2.69, 2.69]}, "next_atom_beyond_those_A": 3.8, "Voronoi_volume_A3": 13.7}, "nearest_atom_to_that_site_now_A": 2.63, "Mo_to_that_A": 7.11, "over_the_lowest_form_eV": {"r²SCAN": 0.04}}, {"form": "C", "Mo": {"neighbours_A": {"Rh": [2.62, 2.62, 2.62, 2.62, 2.67, 2.67, 2.68, 2.7, 2.7, 2.7, 2.7]}, "next_atom_beyond_those_A": 3.74, "Voronoi_volume_A3": 14.3, "from_the_nearest_Rh_site_A": 0.05, "Bader_charge_e": 1.08}, "emptiest_Rh_site_before_it_was_emptied": {"neighbours_A": {"Rh": [2.69, 2.69, 2.69, 2.69, 2.69, 2.69, 2.69, 2.69, 2.69, 2.69, 2.69, 2.69]}, "next_atom_beyond_those_A": 3.8, "Voronoi_volume_A3": 13.7}, "nearest_atom_to_that_site_now_A": 2.63, "Mo_to_that_A": 2.64, "over_the_lowest_form_eV": {"r²SCAN": 0.15}}], "lowest_form_over_the_lowest_state_of_Mo_here_eV": {"r²SCAN": 1.73, "PBEsol": 1.97, "RPBE": 1.63}, "main_hops": [{"hop": 1, "between_forms": ["C", "C"], "atoms_that_move_A": [["Mo", 2.59]], "Mo_at_the_top": {"neighbours_A": {"Rh": [2.42, 2.42, 2.42, 2.43, 2.91, 2.91, 2.93, 2.93]}, "next_atom_beyond_those_A": 3.53, "Voronoi_volume_A3": 16.9, "Bader_charge_e": 1.09}, "top_over_its_two_ends_eV": {"r²SCAN": [2.05, 2.05]}, "top_over_the_lowest_form_eV": {"r²SCAN": 2.2}}], "lowest_route_in_any_direction": {"hops_in_a_repeat": 4, "repeat_A": 2.69, "highest_hop": 1, "migration_barrier_eV": {"r²SCAN": 2.2, "PBEsol": 2.26, "RPBE": 2.06}}}, {"defect": "Mo as an interstitial, or on a site beside an interstitial Rh atom", "not_calculated": "The learned potential put this defect's forms, and any routes that it found, over 1 eV above another's."}], "at_the_interface": [{"defect": "Mo on a site", "searched": {"PET-MAD": {"starts": 20, "forms": 4}, "r²SCAN": {"forms": 2}}, "forms": [{"form": "A", "Mo": {"height_A": -3.25, "neighbours_A": {"Rh": [2.63, 2.63, 2.65, 2.65, 2.68, 2.68, 2.68, 2.69, 2.69, 2.7, 2.71, 2.71]}, "next_atom_beyond_those_A": 3.74, "Voronoi_volume_A3": 13.5, "from_the_nearest_Rh_site_A": 0.05, "Bader_charge_e": 1.08}, "over_the_lowest_form_eV": {"r²SCAN": 0.0}}, {"form": "B", "Mo": {"height_A": -3.24, "neighbours_A": {"Rh": [2.65, 2.65, 2.65, 2.66, 2.66, 2.66, 2.67, 2.67, 2.68, 2.7, 2.7, 2.7]}, "next_atom_beyond_those_A": 3.82, "Voronoi_volume_A3": 13.5, "from_the_nearest_Rh_site_A": 0.08, "Bader_charge_e": 1.08}, "over_the_lowest_form_eV": {"r²SCAN": 0.06}}], "lowest_form_over_the_lowest_state_of_Mo_here_eV": {"r²SCAN": 0.0, "PBEsol": 0.0, "RPBE": 0.0}}, {"defect": "Mo in place of Rh, with one Rh vacancy", "searched": {"PET-MAD": {"starts": 96, "forms": 64, "paths": 94}, "r²SCAN": {"forms": 19, "paths": 12, "further_tops_looked_at": 1}}, "forms": [{"form": "A", "Mo": {"height_A": -3.23, "neighbours_A": {"Rh": [2.63, 2.64, 2.64, 2.68, 2.68, 2.68, 2.68, 2.69, 2.69, 2.7, 2.7, 2.7]}, "next_atom_beyond_those_A": 3.83, "Voronoi_volume_A3": 13.6, "from_the_nearest_Rh_site_A": 0.1, "Bader_charge_e": 1.11}, "emptiest_Rh_site_before_it_was_emptied": {"height_A": -3.33, "neighbours_A": {"Rh": [2.66, 2.66, 2.66, 2.68, 2.68, 2.68, 2.69, 2.69, 2.69, 2.7, 2.7, 2.7]}, "next_atom_beyond_those_A": 3.77, "Voronoi_volume_A3": 13.6}, "nearest_atom_to_that_site_now_A": 2.59, "Mo_to_that_A": 5.37, "over_the_lowest_form_eV": {"r²SCAN": 0.0}}, {"form": "B", "Mo": {"height_A": -3.24, "neighbours_A": {"Rh": [2.65, 2.65, 2.65, 2.66, 2.67, 2.67, 2.69, 2.69, 2.69, 2.72, 2.72, 2.72]}, "next_atom_beyond_those_A": 3.82, "Voronoi_volume_A3": 13.6, "from_the_nearest_Rh_site_A": 0.09, "Bader_charge_e": 1.11}, "emptiest_Rh_site_before_it_was_emptied": {"height_A": -3.33, "neighbours_A": {"Rh": [2.66, 2.66, 2.66, 2.68, 2.68, 2.68, 2.69, 2.69, 2.69, 2.7, 2.7, 2.7]}, "next_atom_beyond_those_A": 3.77, "Voronoi_volume_A3": 13.6}, "nearest_atom_to_that_site_now_A": 2.6, "Mo_to_that_A": 5.37, "over_the_lowest_form_eV": {"r²SCAN": 0.03}}, {"form": "C", "Mo": {"height_A": -3.25, "neighbours_A": {"Rh": [2.57, 2.59, 2.62, 2.64, 2.68, 2.7, 2.7, 2.7, 2.71, 2.73, 2.74]}, "next_atom_beyond_those_A": 3.66, "Voronoi_volume_A3": 14.5, "from_the_nearest_Rh_site_A": 0.08, "Bader_charge_e": 1.08}, "emptiest_Rh_site_before_it_was_emptied": {"height_A": -3.33, "neighbours_A": {"Rh": [2.66, 2.66, 2.66, 2.68, 2.68, 2.68, 2.69, 2.69, 2.69, 2.7, 2.7, 2.7]}, "next_atom_beyond_those_A": 3.77, "Voronoi_volume_A3": 13.6}, "nearest_atom_to_that_site_now_A": 2.58, "Mo_to_that_A": 2.62, "over_the_lowest_form_eV": {"r²SCAN": 0.24}}, {"form": "D", "Mo": {"height_A": -3.24, "neighbours_A": {"Rh": [2.58, 2.62, 2.64, 2.64, 2.65, 2.66, 2.68, 2.69, 2.69, 2.7, 2.72]}, "next_atom_beyond_those_A": 3.77, "Voronoi_volume_A3": 14.3, "from_the_nearest_Rh_site_A": 0.1, "Bader_charge_e": 1.07}, "emptiest_Rh_site_before_it_was_emptied": {"height_A": -3.29, "neighbours_A": {"Rh": [2.65, 2.66, 2.66, 2.68, 2.68, 2.69, 2.69, 2.69, 2.7, 2.71, 2.71, 2.79]}, "next_atom_beyond_those_A": 3.77, "Voronoi_volume_A3": 13.8}, "nearest_atom_to_that_site_now_A": 2.58, "Mo_to_that_A": 2.64, "over_the_lowest_form_eV": {"r²SCAN": 0.37}}], "lowest_form_over_the_lowest_state_of_Mo_here_eV": {"r²SCAN": 1.28, "PBEsol": 1.49, "RPBE": 1.24}, "main_hops": [{"hop": 1, "between_forms": ["C", "one that isn't listed"], "atoms_that_move_A": [["Rh", 2.62]], "Rh_at_the_top": {"height_A": -3.29, "neighbours_A": {"Rh": [2.43, 2.46, 2.47, 2.5, 2.86, 2.86, 2.89, 2.89]}, "next_atom_beyond_those_A": 3.42, "Voronoi_volume_A3": 16.9, "Bader_charge_e": 0.08}, "top_over_the_lowest_form_eV": {"r²SCAN": 2.13}}, {"hop": 2, "between_forms": ["one that isn't listed", "one that isn't listed"], "atoms_that_move_A": [["Rh", 2.68]], "Rh_at_the_top": {"height_A": -0.96, "neighbours_A": {"Rh": [2.45, 2.49, 3.01, 3.01], "Mo": [2.47], "Si": [2.56, 2.66, 3.03], "C": [2.91]}, "next_atom_beyond_those_A": 3.42, "Voronoi_volume_A3": 17.5, "Bader_charge_e": -0.19}, "top_over_the_lowest_form_eV": {"r²SCAN": 2.17}}, {"hop": 3, "between_forms": ["C", "D"], "atoms_that_move_A": [["Mo", 2.57]], "Mo_at_the_top": {"height_A": -3.16, "neighbours_A": {"Rh": [2.4, 2.42, 2.43, 2.49]}, "next_atom_beyond_those_A": 2.75, "Voronoi_volume_A3": 16.7, "Bader_charge_e": 1.1}, "top_over_its_two_ends_eV": {"r²SCAN": [1.95, 1.81]}, "top_over_the_lowest_form_eV": {"r²SCAN": 2.19}}], "lowest_route_along_[-101]": {"hops_in_a_repeat": 15, "repeat_A": {"[-101]": 5.38, "[1-21]": 0.0}, "highest_hop": 3, "migration_barrier_eV": {"r²SCAN": 2.19, "PBEsol": 2.29, "RPBE": 2.04}}, "lowest_route_along_[1-21]": {"hops_in_a_repeat": 15, "repeat_A": {"[-101]": 2.69, "[1-21]": 4.65}, "highest_hop": 3, "migration_barrier_eV": {"r²SCAN": 2.19, "PBEsol": 2.29, "RPBE": 2.04}}}, {"defect": "Mo as an interstitial, or on a site beside an interstitial Rh atom", "not_calculated": "The learned potential put this defect's forms, and any routes that it found, over 1 eV above another's."}], "result": {"in the perfect crystal": {"carried_in_r²SCAN_by": "Mo in place of Rh, with one Rh vacancy", "activation_energy_eV": {"r²SCAN": 3.93, "PBEsol": 4.23, "RPBE": 3.69}}, "along [-101]": {"carried_in_r²SCAN_by": "Mo in place of Rh, with one Rh vacancy", "activation_energy_eV": {"r²SCAN": 3.47, "PBEsol": 3.78, "RPBE": 3.28}}, "along [1-21]": {"carried_in_r²SCAN_by": "Mo in place of Rh, with one Rh vacancy", "activation_energy_eV": {"r²SCAN": 3.47, "PBEsol": 3.78, "RPBE": 3.28}}, "segregation_energy_eV_negative_if_bound": {"r²SCAN": -0.07, "PBEsol": -0.07, "RPBE": -0.08}, "easiest_top_over_the_lowest_state_in_the_perfect_crystal_eV": {"r²SCAN": 3.4, "PBEsol": 3.7, "RPBE": 3.2}, "easiest_direction_less_the_perfect_crystal_eV": {"r²SCAN": -0.46, "PBEsol": -0.45, "RPBE": -0.41}, "agreement": "The methods agree on the sign. In r²SCAN, PBEsol and RPBE the activation energy is lower along the interface. They span 0.05 eV, or 11% of the largest.", "with_the_segregation_energy_counted": {"about": "That difference plus the segregation energy is the change in the activation energy of the flux of Mo, while it's dilute and in equilibrium with the perfect crystal. A strongly bound one soon fills its sites, and then gains less.", "easiest_direction_less_the_perfect_crystal_eV": {"r²SCAN": -0.53, "PBEsol": -0.53, "RPBE": -0.48}, "agreement": "The methods agree on the sign. In r²SCAN, PBEsol and RPBE that flux has a lower activation energy along the interface. They span 0.05 eV, or 9% of the largest."}, "log10_rates": {"about": "The common logarithm of (kT/h) exp(−E/kT), per second, with that activation energy as E. The prefactor is assumed, and entropies and correlation are left out, so it may be off by a few powers of ten.", "at_100_C": {"easiest direction": {"r²SCAN": -34.0, "PBEsol": -38.2, "RPBE": -31.4, "spread": 6.8}, "perfect crystal": {"r²SCAN": -40.2, "PBEsol": -44.2, "RPBE": -36.9, "spread": 7.3}}, "at_400_C": {"easiest direction": {"r²SCAN": -12.8, "PBEsol": -15.2, "RPBE": -11.4, "spread": 3.8}, "perfect crystal": {"r²SCAN": -16.3, "PBEsol": -18.5, "RPBE": -14.5, "spread": 4.0}}}}, "structures": {"of": "Mo in place of Rh, with one Rh vacancy, at the interface, relaxed in r²SCAN", "cell_A": [[8.0618, 4.6545, 0.0], [-8.0618, 4.6545, 0.0], [0.0, 0.0, 25.4217]], "interface_at_z_A": 12.71, "symbols": "Si Si Si C C C Si Si Si C C C Si Si Si C C C Rh Rh Rh Rh Rh Rh Rh Rh Rh Rh Rh Rh Si Si Si C C C Si Si Si C C C Si Si Si C C C Si Si Si C C C Si Si Si C C C Si Si Si C C C Si Si Si C C C Si Si Si C C C Si Si Si C C C Rh Rh Rh Rh Rh Rh Rh Rh Rh Rh Rh Rh Rh Rh Rh Rh Rh Rh Rh Rh Rh Rh Rh Rh Rh Rh Rh Rh Rh Rh Rh Rh Rh Rh Rh Rh Rh Rh Rh Rh Rh Rh Rh Rh Rh Rh Rh Rh Rh Rh Rh Rh Rh Rh Rh Rh Rh Rh Rh Rh Rh Rh Rh Rh Rh Rh Rh Rh Rh Rh Mo", "lowest_form_A": [[2.69, 1.55, 21.38], [2.68, 4.65, 21.38], [-0.0, 3.11, 21.38], [3.58, 3.1, 22.02], [0.89, 1.55, 22.0], [0.89, 4.65, 21.87], [-0.0, 6.2, 21.38], [-0.01, 9.3, 21.38], [-2.69, 7.76, 21.38], [0.89, 7.76, 22.02], [-1.8, 6.2, 22.0], [-1.8, 9.31, 21.87], [5.37, 6.2, 21.38], [5.37, 9.3, 21.38], [2.68, 7.76, 21.38], [6.27, 7.76, 22.02], [3.58, 6.2, 22.0], [3.58, 9.31, 21.87], [0.89, 4.65, 23.93], [2.23, 2.31, 23.86], [-0.44, 2.33, 23.86], [0.88, 0.01, 23.86], [-1.8, 9.31, 23.93], [-0.46, 6.97, 23.86], [-3.12, 6.98, 23.86], [-1.8, 4.66, 23.86], [3.58, 9.31, 23.93], [4.92, 6.97, 23.86], [2.25, 6.98, 23.86], [3.57, 4.66, 23.86], [2.68, 1.59, 13.8], [-2.64, 4.65, 13.79], [-0.04, 3.06, 13.79], [3.58, 3.1, 14.51], [0.9, 1.55, 14.47], [0.88, 4.65, 14.35], [0.89, 4.66, 16.31], [3.58, 3.1, 16.37], [0.89, 1.55, 16.35], [4.47, 1.54, 16.96], [-0.89, 4.66, 16.96], [1.78, 3.11, 16.96], [1.78, 3.11, 18.86], [4.47, 1.54, 18.86], [-0.89, 4.66, 18.86], [-2.68, 4.65, 19.47], [-0.01, 3.09, 19.47], [2.68, 1.56, 19.47], [-0.04, 6.25, 13.76], [-5.34, 9.29, 13.8], [-2.73, 7.74, 13.81], [0.89, 7.76, 14.46], [-1.8, 6.21, 14.47], [-1.79, 9.32, 14.35], [-1.79, 9.31, 16.31], [0.89, 7.76, 16.34], [-1.8, 6.21, 16.35], [1.78, 6.2, 16.95], [-3.57, 9.31, 16.96], [-0.9, 7.77, 16.95], [-0.9, 7.76, 18.85], [1.78, 6.2, 18.85], [-3.58, 9.31, 18.86], [-5.36, 9.31, 19.47], [-2.7, 7.74, 19.47], [-0.01, 6.22, 19.47], [5.35, 6.25, 13.79], [0.05, 9.32, 13.77], [2.66, 7.7, 13.77], [6.27, 7.76, 14.49], [3.57, 6.2, 14.47], [3.58, 9.3, 14.35], [3.58, 9.3, 16.31], [6.27, 7.76, 16.36], [3.58, 6.2, 16.35], [7.16, 6.2, 16.96], [1.8, 9.31, 16.95], [4.47, 7.76, 16.96], [4.47, 7.76, 18.86], [7.16, 6.2, 18.86], [1.8, 9.31, 18.85], [0.01, 9.31, 19.47], [2.68, 7.74, 19.47], [5.37, 6.22, 19.47], [2.25, 3.88, 0.66], [3.57, 1.56, 0.66], [0.89, 1.55, 0.6], [-0.46, 3.87, 0.66], [3.58, 3.1, 2.87], [4.92, 0.78, 2.84], [2.23, 0.78, 2.83], [0.89, 3.11, 2.84], [-0.45, 2.33, 5.04], [-1.8, 4.66, 5.04], [0.88, 4.67, 5.03], [2.24, 2.33, 5.05], [0.89, 1.54, 7.26], [-0.45, 3.9, 7.23], [2.24, 3.87, 7.26], [3.59, 1.57, 7.26], [2.24, 0.78, 9.42], [0.9, 3.12, 9.42], [4.91, 0.78, 9.42], [0.9, 4.67, 11.75], [2.22, 2.32, 11.6], [-0.45, 2.35, 11.58], [-1.81, 4.65, 11.58], [-0.44, 8.53, 0.66], [0.89, 6.22, 0.66], [-1.8, 6.21, 0.6], [-3.15, 8.52, 0.66], [0.89, 7.76, 2.87], [2.24, 5.43, 2.83], [-0.46, 5.43, 2.83], [-1.8, 7.76, 2.83], [-3.14, 6.99, 5.05], [-4.48, 9.31, 5.05], [-1.78, 9.31, 5.03], [-0.45, 6.99, 5.05], [-1.78, 6.21, 7.26], [-3.16, 8.54, 7.26], [-0.44, 8.53, 7.26], [0.9, 6.23, 7.26], [-0.41, 5.45, 9.43], [-1.8, 7.76, 9.42], [2.23, 5.43, 9.42], [-1.78, 9.3, 11.73], [-0.37, 7.0, 11.52], [-3.12, 6.98, 11.6], [-4.48, 9.33, 11.6], [4.94, 8.53, 0.66], [6.26, 6.22, 0.66], [3.58, 6.21, 0.6], [2.22, 8.52, 0.66], [6.27, 7.76, 2.86], [7.62, 5.43, 2.83], [4.93, 5.43, 2.84], [3.58, 7.75, 2.83], [2.23, 6.98, 5.05], [0.9, 9.31, 5.05], [3.57, 9.3, 5.03], [4.92, 6.98, 5.04], [3.57, 6.22, 7.26], [2.22, 8.53, 7.26], [4.91, 8.54, 7.23], [6.28, 6.2, 7.23], [4.93, 5.42, 9.42], [3.55, 7.78, 9.43], [6.27, 7.76, 9.39], [7.61, 5.39, 9.43], [3.57, 9.31, 11.74], [4.94, 6.98, 11.58], [2.19, 7.05, 11.52], [0.86, 9.24, 11.52], [3.58, 3.1, 9.48]], "top_of_the_easiest_route_A": [[2.69, 1.55, 21.38], [2.68, 4.65, 21.38], [-0.0, 3.11, 21.38], [3.58, 3.1, 22.02], [0.89, 1.55, 22.0], [0.89, 4.65, 21.87], [0.0, 6.2, 21.38], [-0.01, 9.3, 21.38], [-2.69, 7.76, 21.38], [0.89, 7.76, 22.02], [-1.8, 6.2, 22.0], [-1.8, 9.31, 21.87], [5.37, 6.2, 21.38], [5.37, 9.3, 21.38], [2.68, 7.76, 21.38], [6.27, 7.76, 22.02], [3.58, 6.2, 22.0], [3.58, 9.31, 21.87], [0.89, 4.65, 23.93], [2.23, 2.31, 23.86], [-0.44, 2.33, 23.86], [0.88, 0.01, 23.86], [-1.8, 9.31, 23.93], [-0.46, 6.97, 23.86], [-3.12, 6.98, 23.86], [-1.8, 4.66, 23.86], [3.58, 9.31, 23.93], [4.92, 6.97, 23.86], [2.25, 6.98, 23.86], [3.57, 4.66, 23.86], [2.7, 1.56, 13.86], [-2.64, 4.64, 13.8], [-0.03, 3.05, 13.81], [3.6, 3.1, 14.5], [0.91, 1.54, 14.5], [0.9, 4.65, 14.34], [0.9, 4.66, 16.31], [3.59, 3.1, 16.37], [0.9, 1.55, 16.37], [4.47, 1.54, 16.97], [-0.88, 4.66, 16.96], [1.79, 3.11, 16.96], [1.79, 3.11, 18.86], [4.47, 1.54, 18.86], [-0.89, 4.66, 18.86], [-2.67, 4.65, 19.47], [-0.01, 3.09, 19.47], [2.68, 1.56, 19.47], [-0.03, 6.26, 13.78], [-5.32, 9.3, 13.78], [-2.72, 7.71, 13.77], [0.9, 7.76, 14.48], [-1.8, 6.2, 14.48], [-1.79, 9.31, 14.33], [-1.79, 9.31, 16.3], [0.9, 7.76, 16.35], [-1.8, 6.21, 16.35], [1.78, 6.2, 16.96], [-3.57, 9.31, 16.96], [-0.9, 7.77, 16.95], [-0.9, 7.76, 18.86], [1.79, 6.2, 18.86], [-3.57, 9.31, 18.86], [-5.36, 9.31, 19.47], [-2.7, 7.74, 19.47], [-0.01, 6.22, 19.47], [5.35, 6.26, 13.78], [0.06, 9.31, 13.78], [2.67, 7.71, 13.8], [6.27, 7.75, 14.5], [3.58, 6.2, 14.49], [3.6, 9.28, 14.4], [3.59, 9.3, 16.33], [6.27, 7.75, 16.37], [3.58, 6.2, 16.36], [7.16, 6.19, 16.96], [1.8, 9.3, 16.97], [4.47, 7.76, 16.97], [4.47, 7.76, 18.86], [7.16, 6.2, 18.86], [1.8, 9.31, 18.86], [0.01, 9.3, 19.47], [2.68, 7.74, 19.48], [5.37, 6.22, 19.48], [2.25, 3.88, 0.66], [3.57, 1.57, 0.66], [0.89, 1.55, 0.6], [-0.46, 3.87, 0.66], [3.57, 3.11, 2.86], [4.92, 0.78, 2.82], [2.23, 0.78, 2.83], [0.89, 3.1, 2.83], [-0.45, 2.33, 5.04], [-1.8, 4.66, 5.03], [0.88, 4.65, 5.04], [2.23, 2.33, 5.04], [0.91, 1.54, 7.3], [-0.48, 3.9, 7.24], [2.25, 3.86, 7.29], [3.59, 1.55, 7.2], [0.8, 3.16, 9.45], [4.97, 0.75, 9.32], [0.82, 4.74, 11.78], [2.08, 2.4, 11.79], [-0.54, 2.37, 11.61], [-1.9, 4.69, 11.58], [-0.44, 8.53, 0.66], [0.89, 6.22, 0.66], [-1.8, 6.21, 0.6], [-3.15, 8.52, 0.66], [0.89, 7.76, 2.85], [2.23, 5.44, 2.84], [-0.45, 5.43, 2.84], [-1.8, 7.76, 2.82], [-3.14, 6.99, 5.01], [-4.5, 9.3, 5.04], [-1.8, 9.32, 5.04], [-0.46, 7.0, 5.03], [-1.79, 6.24, 7.22], [-3.16, 8.55, 7.25], [-0.46, 8.55, 7.23], [0.89, 6.2, 7.23], [-0.45, 5.48, 9.44], [-1.88, 7.82, 9.4], [0.86, 7.8, 9.38], [2.22, 5.44, 9.43], [-1.89, 9.34, 11.77], [-0.52, 7.03, 11.58], [-3.23, 7.04, 11.5], [-4.58, 9.29, 11.52], [4.94, 8.53, 0.66], [6.26, 6.22, 0.66], [3.58, 6.21, 0.6], [2.22, 8.53, 0.66], [6.26, 7.76, 2.87], [7.6, 5.43, 2.84], [4.91, 5.43, 2.83], [3.57, 7.76, 2.82], [2.22, 6.98, 5.04], [0.89, 9.33, 5.04], [3.57, 9.3, 5.01], [4.91, 6.98, 5.03], [3.57, 6.2, 7.24], [2.22, 8.55, 7.22], [4.89, 8.52, 7.2], [6.28, 6.21, 7.23], [4.89, 5.45, 9.42], [3.5, 7.82, 9.37], [6.21, 7.75, 9.4], [7.58, 5.42, 9.43], [3.45, 9.44, 11.49], [4.84, 7.03, 11.59], [2.19, 7.08, 11.58], [0.84, 9.38, 11.55], [2.9, 2.0, 9.55]]}, "run_times": ["search for forms and paths on the learned potential PET-MAD, 14 runs (107 to 156 atoms): 2 to 2,682 s each on 8 vCPUs (AMD EPYC, Intel Xeon).", "search for forms and paths on the learned potential PET-MAD, 2 runs (155 to 157 atoms): 1,251 to 9,213 s each on 16 vCPUs (AMD EPYC).", "force constants on the learned potential PET-MAD, from which DFT's optimiser starts, 10 runs (155 to 156 atoms): 50 to 335 s each on 8 vCPUs (AMD EPYC, Intel Xeon).", "r²SCAN relaxations of forms, paths and saddles in the DFT code, 10 runs (155 to 156 atoms): 14 to 95 s each on one H100.", "r²SCAN single point, with a search for lower electronic states, in the DFT code, 14 runs (107 to 156 atoms): 35 to 57 s each on one H100.", "PBEsol stresses of the perfect crystal, for its lattice, in the DFT code (1 atoms): 6 s on 16 vCPUs (AMD EPYC).", "PBEsol single point, with a search for lower electronic states, in the DFT code, 7 runs (108 to 156 atoms): 23 to 25 s each on one H100.", "RPBE stresses of the perfect crystal, for its lattice, in the DFT code (1 atoms): 5 s on 16 vCPUs (AMD EPYC).", "RPBE single point, with a search for lower electronic states, in the DFT code, 7 runs (108 to 156 atoms): 21 to 46 s each on one H100.", "r²SCAN single point, with a search for lower electronic states, in the DFT code, 2 runs (108 to 156 atoms): 39 to 46 s each on one H200.", "PBEsol single point, with a search for lower electronic states, in the DFT code, 2 runs (108 to 156 atoms): 25 to 31 s each on one H200.", "RPBE single point, with a search for lower electronic states, in the DFT code, 2 runs (108 to 156 atoms): 25 to 37 s each on one H200.", "r²SCAN relaxations of forms, paths and saddles in the DFT code, 6 runs (107 to 108 atoms): 192 to 526 s each on 8 vCPUs (AMD EPYC, AMD EPYC 9755).", "PBEsol single point, with a search for lower electronic states, in the DFT code, 3 runs (107 atoms): 326 to 447 s each on 8 vCPUs (AMD EPYC 9755).", "RPBE single point, with a search for lower electronic states, in the DFT code, 3 runs (107 atoms): 448 to 545 s each on 8 vCPUs (AMD EPYC 9755)."]}